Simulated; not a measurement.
{"material": "amorphous As₃₃Ge₉Si₉S₃₉.₇Se₉.₃", "family": "chalcogenide glasses", "design": {"Ge": 9, "As": 33, "Sb": 0, "Si": 9, "Ga": 0, "chalcogens": {"S": 81, "Se": 19}}, "nominal_atomic_percent": {"As": 33, "Ge": 9, "Si": 9, "S": 39.69, "Se": 9.31}, "method": "One small cell of this glass, which a learned potential quenched from the melt. r²SCAN-D3 in the DFT code relaxed the atoms without spin, in a cell whose volume the potential had set, and HSE06 was run on the result. A gap lies between a cell's highest filled and lowest empty levels at Γ. The gap without tail states leaves about four orbitals per hundred atoms out of each band. The formation energy is from the elements' crystals, with no correction. The quench is many orders of magnitude faster than any real melt's, and the glass has no hydrogen or pores, so a deposited film may be denser or lighter. This composition may crystallise or unmix when it is really melted. In tests r²SCAN-D3 lowered the potential's resting cells by 20 to 75 meV/atom, so the potential's structures are approximate.", "check_against_measurements": "None of these values has been checked against measurements.", "atoms_in_the_cell": {"As": 26, "Ge": 7, "S": 31, "Se": 7, "Si": 7}, "shows_crystalline_order": false, "formation_energy_ev_per_atom": -0.198, "r2scan_gap_ev": 0.68, "r2scan_gap_without_tail_states_ev": 2.017, "hse06_gap_ev": 1.069, "hse06_gap_without_tail_states_ev": 2.554, "relaxation": {"converged": true, "steps": 19, "energy_change_ev": -2.124, "largest_force_left_ev_per_angstrom": 0.042}, "structure_from_the_learned_potential": {"cubic_cell_side_angstrom": 13.127, "positions_angstrom": {"As": [[12.009, 6.501, 8.655], [5.925, 11.32, 6.667], [9.626, 6.751, 7.96], [5.609, 4.451, 5.459], [13.074, 10.853, 2.151], [2.17, 6.021, 0.058], [0.63, 7.924, 0.529], [4.985, 8.546, 10.597], [1.657, 9.546, 12.095], [4.636, 9.943, 4.989], [9.573, 4.667, 2.859], [4.488, 11.627, 8.701], [6.63, 9.055, 7.34], [4.838, 5.812, 3.491], [1.221, 12.948, 2.522], [10.11, 8.773, 6.622], [5.576, 1.11, 0.032], [3.292, 3.7, 6.003], [4.443, 8.094, 8.21], [1.781, 9.17, 2.356], [3.382, 10.067, 0.688], [4.513, 12.811, 2.947], [8.876, 2.599, 4.125], [12.471, 8.701, 7.328], [2.506, 5.27, 4.169], [0.085, 11.356, 12.808]], "Ge": [[8.577, 8.994, 1.244], [10.06, 7.854, 4.336], [6.94, 6.915, 10.52], [7.579, 6.341, 13.116], [0.079, 7.024, 5.711], [5.664, 3.833, 2.332], [11.402, 1.91, 11.704]], "S": [[9.746, 3.08, 6.184], [5.667, 2.417, 8.553], [6.585, 7.934, 1.318], [4.313, 2.842, 0.904], [6.482, 5.812, 8.452], [8.563, 6.179, 4.172], [3.091, 4.869, 7.929], [7.749, 4.289, 1.393], [13.087, 10.907, 5.846], [8.128, 10.881, 0.078], [3.009, 12.365, 1.083], [12.559, 12.221, 9.166], [12.641, 5.219, 6.908], [1.006, 4.409, 1.158], [11.15, 4.044, 12.384], [1.123, 5.48, 11.233], [0.517, 1.981, 11.692], [4.589, 4.366, 10.951], [7.113, 2.14, 11.821], [2.295, 7.184, 5.369], [9.093, 11.948, 10.247], [10.455, 1.938, 9.649], [10.649, 1.185, 3.698], [9.425, 9.695, 3.193], [5.87, 2.563, 4.183], [11.388, 10.169, 12.156], [5.538, 10.806, 3.089], [12.891, 1.223, 6.386], [6.226, 8.311, 5.249], [5.883, 10.576, 10.213], [4.172, 0.833, 11.38]], "Se": [[2.898, 9.924, 8.096], [10.467, 0.445, 0.197], [9.928, 12.611, 6.94], [9.819, 7.223, 0.313], [8.942, 8.074, 9.853], [2.635, 12.535, 4.421], [12.166, 7.08, 3.577]], "Si": [[12.326, 12.387, 7.049], [4.949, 4.408, 8.874], [10.568, 13.008, 9.188], [10.858, 1.329, 5.784], [9.868, 11.648, 12.235], [5.381, 2.398, 10.665], [0.147, 3.982, 12.388]]}}, "structure_relaxed_by_dft": {"cubic_cell_side_angstrom": 13.127, "positions_angstrom": {"As": [[12.012, 5.983, 7.998], [6.223, 11.547, 7.194], [9.641, 6.627, 7.519], [5.693, 3.927, 5.803], [12.97, 11.001, 1.851], [1.981, 5.938, 0.144], [0.523, 7.953, 0.363], [5.11, 8.777, 10.593], [1.59, 9.516, 11.84], [4.974, 10.633, 5.236], [9.706, 4.769, 3.259], [4.348, 11.96, 8.75], [6.579, 9.127, 7.527], [5.226, 5.653, 4.03], [1.29, 12.951, 2.047], [10.323, 8.833, 6.557], [5.743, 1.368, 0.129], [3.271, 3.593, 6.284], [4.35, 8.35, 8.312], [1.544, 9.271, 2.224], [3.199, 9.982, 0.529], [4.365, 0.035, 2.875], [8.863, 3.089, 4.876], [12.658, 8.333, 7.18], [2.813, 4.965, 4.172], [13.081, 11.274, 12.484]], "Ge": [[8.418, 8.715, 1.122], [10.109, 8.126, 4.195], [7.201, 7.131, 10.449], [7.43, 6.005, 12.905], [0.159, 6.987, 5.252], [5.991, 3.708, 2.769], [11.304, 1.636, 11.84]], "S": [[9.971, 3.168, 6.916], [5.492, 2.659, 8.692], [6.443, 7.733, 1.095], [4.687, 3.182, 1.065], [6.588, 5.942, 8.478], [8.547, 6.464, 4.131], [3.13, 5.179, 7.884], [8.11, 3.685, 1.975], [12.948, 10.846, 5.399], [7.941, 10.534, 12.936], [3.062, 12.254, 0.724], [12.488, 11.661, 8.914], [12.636, 4.997, 5.999], [0.676, 4.473, 1.345], [10.901, 3.741, 12.478], [0.887, 5.302, 11.357], [0.392, 1.811, 12.073], [4.597, 4.726, 11.07], [7.199, 2.344, 11.803], [2.391, 7.043, 4.926], [9.034, 11.641, 10.066], [10.703, 1.596, 9.688], [10.342, 1.512, 4.083], [9.241, 9.765, 2.928], [5.669, 2.107, 4.369], [11.305, 9.899, 12.127], [5.935, 11.753, 3.464], [12.957, 1.087, 6.494], [6.403, 8.899, 5.25], [5.288, 11.066, 10.585], [4.147, 1.256, 11.647]], "Se": [[2.899, 10.202, 8.05], [10.177, 0.116, 0.129], [9.954, 12.604, 6.887], [9.707, 7.023, 0.199], [9.522, 7.493, 9.749], [2.466, 12.437, 4.138], [12.121, 7.355, 3.193]], "Si": [[12.354, 12.147, 6.799], [4.925, 4.737, 8.963], [10.618, 12.675, 9.14], [10.934, 1.502, 6.103], [9.713, 11.303, 12.079], [5.379, 2.744, 10.789], [13.045, 3.852, 12.585]]}}, "run_times": ["a learned potential's quench at 0.5 K/ps in LAMMPS, 4 melts to a run, 4 runs (399 to 401 atoms): 6,368 to 6,732 s each on 4 vCPUs (AMD EPYC).", "a learned potential's quench of 6 small cells in LAMMPS (78 atoms): 198 s on 4 vCPUs (AMD EPYC).", "r²SCAN-D3 relaxation, 6 runs (78 to 80 atoms): 105 to 546 s each on 16 vCPUs (AMD EPYC).", "r²SCAN-D3 single point, 6 runs (78 to 80 atoms): 7 to 18 s each on 16 vCPUs (AMD EPYC, Intel Xeon).", "HSE06 single point, 6 runs (78 to 80 atoms): 19 to 57 s each on 16 vCPUs (AMD EPYC, Intel Xeon)."]}